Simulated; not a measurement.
{"formula": "Mn2Pt9As", "space_group": "P4/mmm", "property": "plasma frequency and Fermi velocity", "method": {"name": "r²SCAN", "program": "The DFT code and BoltzTraP2 26.3.1", "known_error": "In our tests on 28 metals, its plasma frequencies missed the measured ones by 13% in the median and were mostly too high, most of all in the magnets Fe and FeSn, at 1.7 and 2.6 times the measured."}, "notes": ["BoltzTraP2 interpolated the bands from 1836 irreducible k-points. The sums over the Fermi surface are at 300 K, without spin–orbit coupling. The plasma frequency is Drude's, unscreened. All electrons are taken to have one mean free path λ, which isn't calculated. Correlations that make electrons heavier are left out.", "These are the figures of the magnetic order that is given, and can change much with that order.", "The remaining notes are on the crystal's structure and ground state.", "r²SCAN can give a metal moments that are too large, or that the real one lacks, and can choose the wrong order."], "caution": "The crystal's structure or ground state is in some doubt; see the notes after the results.", "values": {"plasma_frequency_eV": 3.86, "rms_fermi_velocity_1e5_m_per_s": 3.62, "resistivity_times_mean_free_path_1e-16_ohm_m2": 13.3, "lowest_plasma_frequency_eV": 3.48, "highest_plasma_frequency_eV": 4.03, "resistivity_times_mean_free_path_along_best_axis_1e-16_ohm_m2": 12.4, "resistivity_times_mean_free_path_along_worst_axis_1e-16_ohm_m2": 15.7, "spin_polarisation_of_current_percent": 31}, "structure": {"cell": {"a": 3.91, "c": 11.923}, "sites": [["Mn", "2g", 0, 0, 0.3373], ["Pt", "1c", 0.5, 0.5, 0], ["Pt", "2e", 0, 0.5, 0.5], ["Pt", "2h", 0.5, 0.5, 0.3353], ["Pt", "4i", 0, 0.5, 0.1715], ["As", "1a", 0, 0, 0]], "relaxed_in": "r²SCAN", "starting_structure": "a guess, made by putting other elements into a known structure and scaling its cell"}, "ground_state": {"method": "r²SCAN", "program": "dft", "energy_above_hull_meV_per_atom": 88, "magnetic_order": "ferromagnetic", "kind_of_order_is_decided_in_this_method": false}, "notes_on_the_results": {"notes": ["The plasma frequency is 4.03 eV in the ab plane and 3.48 along c, with a root mean square of 3.86.", "The resistivity times λ is 12.4 × 10⁻¹⁶ Ω m² in the ab plane and 15.7 along c, with a harmonic mean of 13.3.", "The mean plasma frequency is 3.12 eV for the majority spin and 2.27 eV for the minority spin, which add in squares. In these sums the two spins have 0.36 and 0.30 states per eV and atom, with root-mean-square velocities of 3.94 and 3.17 × 10⁵ m/s. With one relaxation time, the current's spin polarisation is 31%, in favour of the majority spin.", "The remaining notes are on the crystal's structure and ground state.", "The magnetic order is undecided, since the lowest states are too close to rank with confidence."]}, "run_times": {"this_property": ["r²SCAN single point with band energies, 14 runs (12 atoms, 648 k-points, spin-polarised): from 20 s (bands at 126 k-points) to 1.7 min (bands at 320 k-points) on 16 vCPUs, summing to 12 min.", "BoltzTraP2, band interpolation and Boltzmann transport, 5 runs (12 atoms): from 4 s (17 bands, 56 irreducible k-points) to 41 s (18 bands, 1,836 irreducible k-points) on 4 vCPUs (AMD EPYC), summing to 72 s.", "Together these used 3.2 vCPU-hours."]}}